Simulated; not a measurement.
{"formula": "Y2PdGa6", "space_group": "Fm-3m", "property": "plasma frequency and Fermi velocity", "method": {"name": "r²SCAN", "program": "The DFT code and BoltzTraP2 26.3.1", "known_error": "In our tests on 28 metals, its plasma frequencies missed the measured ones by 13% in the median and were mostly too high, most of all in the magnets Fe and FeSn, at 1.7 and 2.6 times the measured."}, "notes": ["BoltzTraP2 interpolated the bands from 286 irreducible k-points. The sums over the Fermi surface are at 300 K, without spin–orbit coupling. The plasma frequency is Drude's, unscreened. All electrons are taken to have one mean free path λ, which isn't calculated. Correlations that make electrons heavier are left out."], "structure": {"cell": {"a": 8.753}, "sites": [["Y", "8c", 0.25, 0.25, 0.25], ["Pd", "4a", 0, 0, 0], ["Ga", "24e", 0.2855, 0, 0]], "relaxed_in": "r²SCAN", "starting_structure": "a guess, made by putting other elements into another crystal's structure, and relaxing or resizing it with learned potentials"}, "values": {"plasma_frequency_eV": 4.18, "rms_fermi_velocity_1e5_m_per_s": 7.12, "resistivity_times_mean_free_path_1e-16_ohm_m2": 21.2}, "ground_state": {"method": "r²SCAN", "program": "dft", "energy_above_hull_meV_per_atom": 23, "magnetic_order": "none"}, "notes_on_the_results": {"notes": ["On their own k-mesh, these sums have 0.25 states per eV and atom at the Fermi level."]}, "run_times": {"this_property": ["r²SCAN single point with band energies, 3 runs (9 atoms, 7×7×7 k-mesh): from 9 s (bands at 22 k-points) to 14 s (bands at 120 k-points) on 4 vCPUs (AMD EPYC), summing to 33 s.", "r²SCAN single point with band energies, 4 runs (9 atoms, 7×7×7 k-mesh): from 8 s (bands at 286 k-points) to 17 s (bands at 320 k-points) on 16 vCPUs (AMD EPYC), summing to 51 s.", "BoltzTraP2, band interpolation and Boltzmann transport, 4 runs (9 atoms, 3 bands): from 8 s (22 irreducible k-points) to 11 s (120 irreducible k-points) on 4 vCPUs (AMD EPYC), summing to 38 s.", "Together these used 18 vCPU-minutes."]}}